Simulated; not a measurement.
{"property": "ideal tensile strength", "host": "GeO2", "host_structure": "rutile-type", "load": "tension along [1 0 0]", "series": ["Ideal strengths of rutile-type GeO2", "The ideal strength of rutile-type crystals in tension along [1 0 0]"], "definition": "The crystal is stretched along [1 0 0], which is z, with its atoms and the other five stresses relaxed. The x axis is along [0 1 0]. The ideal strength is the first peak of the true stress against the engineering strain, along a path that keeps the cell's periodicity and the symmetry that the load leaves. It is an upper bound for a crystal with no defects, and real ones usually fail far below it.", "method": "r²SCAN, PBEsol and RPBE each relaxed the crystal and followed its own path, in VASP 6.6.1 (a patched build), in a cell of 6 atoms with 432 k-points and Gaussian smearing of 0.07 eV. All values are from plane waves to 600 eV and the PAW datasets Ge_d_GW and O_GW_new. Stresses were corrected for the basis's Pulay stress. An optimiser of ours relaxed whatever the load's symmetry leaves free, until what was left should change the stress by about 1% or 0.02 GPa, though a point, even the peak, can be some 6% high where the crystal is about to give way. The highest point was then nudged, within that symmetry, and relaxed again more tightly. A fall of under 2% or 0.03 GPa isn't counted as a peak. The peak is the highest calculated point, so its strain can be off by half a step, and its stress can be about 2% low. HSE06 is a single point at r²SCAN's peak, on 54 k-points. Its stress is the slope of its energy along that path, with r²SCAN's change to the finer mesh added, so it only estimates its own peak. The runs had no spin. r²SCAN's path was tested near its highest stress, and further back if it was unstable there. The test took the phonons by finite displacements (Phonopy), at the 4 wavevectors of a supercell of 24 atoms with 32 k-points, and long waves in every direction from the elastic constants under that stress. It misses instabilities at other wavevectors, and any that has healed by that strain. Wavevectors are in the conventional cell's reciprocal vectors. A long wave's stiffness isn't given where a phonon at Γ is imaginary. Gaps are those on the k-mesh. There is no spin–orbit coupling, zero-point motion or temperature.", "known_errors": "On the cases calculated so far, the main method missed its check against published measurements, most of them taken from abstracts or at second hand: the limit in tension should be at least the strength of the best whiskers, nanowires and sheets, and was 2.4 times that at the median of 31 axes. But it was over 10% below in 5, mostly fcc metals along [1 1 0], whose measurements are themselves doubtful. Over all, the order was right in 84% of the pairs whose measurements differ by over 30%. In a sample of cases, a finer k-mesh with less smearing moved most peaks by under 1%, but several metals' by up to 7%. Where a curve pauses, the mesh can also decide whether that pause counts as the first peak, and so change the value severalfold. Single points in a second code, our DFT code, on the same structures gave most peak stresses within 2%, and all over 1 GPa within 6%. Where PBEsol's peak was estimated in the same way as HSE06's, as a test, it missed that functional's own by 1% at the median, but by over 10% in a few cases.", "peak_stress_GPa": {"r2SCAN": 27.2, "PBEsol": 24.6, "RPBE": 16.3, "HSE06": 26.6}, "agreement": "The methods span 10.9 GPa, or 46% of their mean size.", "strain_at_the_peak_percent": {"r2SCAN": 22.5, "PBEsol": 22.5, "RPBE": 17.5}, "how_the_path_ends": {"r2SCAN, PBEsol and RPBE": "The stress passes through a smooth peak."}, "earlier_instability": "In r²SCAN the path becomes unstable at about 12.9% strain and 22.8 GPa, which is 84% of its highest stress, by a soft phonon at q = (0, 0, 0.5). Beyond that the crystal would leave this path. It may fail there, or turn into a less symmetric form that carries more, which wasn't followed.", "peak_stress_over_modulus_under_this_load_r2SCAN": 0.134, "unstrained_crystal": {"space_group": "P4_2/mnm (136)", "conventional_cell_to_which_the_indices_refer": {"r2SCAN": {"a_ang": 4.419, "c_ang": 2.876}, "PBEsol": {"a_ang": 4.427, "c_ang": 2.883}, "RPBE": {"a_ang": 4.54, "c_ang": 2.912}}, "modulus_under_this_load_from_the_elastic_constants_r2SCAN_GPa": 203, "the_same_from_a_parabola_through_the_path's_first_three_points_r2SCAN_GPa": 203, "structure_r2SCAN": {"cell_ang": [[0.0, 0.0, 4.419], [4.419, 0.0, 0.0], [0.0, 2.876, 0.0]], "atoms_ang": ["Ge 0.000 0.000 0.000", "Ge 2.209 1.438 2.209", "O 1.352 0.000 1.352", "O 3.066 0.000 3.066", "O 3.561 1.438 0.857", "O 0.857 1.438 3.561"]}}, "path_r2SCAN": {"columns": ["strain_percent", "stress_GPa", "energy_meV_per_atom", "volume_change_percent", "strain_along_x_percent", "strain_along_y_percent", "the_Ge–O_bond_that_stretches_most_ang", "gap_eV"], "rows": ["0.0 | -0.03 | 0.0 | 0.0 | 0.0 | 0.0 | 1.912 | 2.39", "1.0 | 2.03 | 0.6 | 0.4 | -0.5 | -0.2 | 1.919 | 2.38", "2.5 | 5.28 | 3.7 | 0.9 | -1.1 | -0.4 | 1.93 | 2.38", "5.0 | 10.3 | 14.9 | 1.7 | -2.2 | -0.9 | 1.952 | 2.42", "7.5 | 15.0 | 32.6 | 2.9 | -2.9 | -1.4 | 1.981 | 2.47", "10.0 | 19.2 | 56.4 | 4.1 | -3.5 | -2.0 | 2.013 | 2.51", "12.5 | 22.4 | 85.3 | 5.5 | -3.9 | -2.4 | 2.049 | 2.52", "15.0 | 24.9 | 117.4 | 7.0 | -4.3 | -2.8 | 2.087 | 2.44", "17.5 | 26.4 | 152.3 | 8.6 | -4.5 | -3.3 | 2.129 | 2.39", "20.0 | 27.1 | 188.4 | 10.4 | -4.5 | -3.6 | 2.173 | 2.37", "22.5 | 27.2 | 225.0 | 12.3 | -4.5 | -4.0 | 2.22 | 2.38", "25.0 | 26.9 | 261.5 | 14.4 | -4.4 | -4.3 | 2.268 | 2.39", "27.5 | 25.7 | 296.9 | 16.6 | -4.1 | -4.6 | 2.318 | 2.42"]}, "tests_of_stability_r2SCAN": {"columns": ["strain_percent", "lowest_phonon", "stiffness_of_the_softest_long_wave_GPa"], "rows": ["10.0 | 3.44 THz at q = (0.5, 0.5, 0) | 76.0", "12.5 | 1.24 THz at q = (0, 0, 0.5) | 68.0", "15.0 | 2.90i THz at q = (0, 0, 0.5) | 57.7", "17.5 | 4.20i THz at q = (0, 0, 0.5) | –"]}, "path_PBEsol_strain_percent_and_stress_GPa": "0.0 0.03; 1.0 1.74; 2.5 4.46; 5.0 8.94; 7.5 13.2; 10.0 16.7; 12.5 19.6; 15.0 21.9; 17.5 23.5; 20.0 24.3; 22.5 24.6; 25.0 24.5; 27.5 23.7", "path_RPBE_strain_percent_and_stress_GPa": "0.0 0.01; 1.0 1.53; 2.5 3.82; 5.0 7.39; 7.5 10.4; 10.0 12.9; 12.5 14.6; 15.0 15.8; 17.5 16.3; 20.0 16.2; 22.5 15.8", "at_the_highest_stress_r2SCAN": {"space_group": "Pnnm (58)", "stresses_xx_yy_zz_yz_xz_xy_GPa_tension_positive": [0.01, 0.01, 27.2, 0.0, 0.0, 0.0], "bonds_in_the_cell_with_their_lengths_unstrained_and_here_ang": ["4 Ge–O: 1.91 to 2.22", "8 Ge–O: 1.88 to 1.85"], "structure": {"cell_ang": [[0.0, 0.0, 5.413], [4.219, 0.0, 0.0], [0.0, 2.762, 0.0]], "atoms_ang": ["Ge 0.000 0.000 0.000", "Ge 2.110 1.381 2.706", "O 1.213 0.000 1.859", "O 3.006 0.000 3.554", "O 3.323 1.381 0.848", "O 0.896 1.381 4.565"]}}, "gaps_there_on_HSE06's_mesh_eV": {"HSE06": 3.46, "r2SCAN": 2.38}, "run_times": ["r²SCAN relaxation of the crystal, in VASP (6 atoms): 250 s on 16 vCPUs (AMD EPYC).", "r²SCAN relaxations along the path, in VASP (6 atoms): 1,108 s on 16 vCPUs (AMD EPYC).", "HSE06 single point at the peak, in VASP (6 atoms): 408 s on 32 vCPUs (AMD EPYC).", "r²SCAN single point at the peak, in VASP (6 atoms): 25 s on 16 vCPUs (AMD EPYC).", "r²SCAN phonons and stiffness of the unstrained crystal, in VASP (24 atoms): 559 s on 32 vCPUs (AMD EPYC).", "r²SCAN phonons and stiffness of the strained crystal, in VASP, 4 runs (24 atoms): 897 to 1,237 s each on 32 vCPUs (AMD EPYC).", "PBEsol relaxation of the crystal, in VASP (6 atoms): 48 s on 16 vCPUs (AMD EPYC).", "PBEsol relaxations along the path, in VASP (6 atoms): 417 s on 16 vCPUs (AMD EPYC).", "RPBE relaxation of the crystal, in VASP (6 atoms): 59 s on 16 vCPUs (AMD EPYC).", "RPBE relaxations along the path, in VASP (6 atoms): 377 s on 16 vCPUs (AMD EPYC)."]}